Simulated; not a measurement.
{"series": "Thermal ALD on Ir(111) from Ir(EtCp)(chd)", "what_changes": "the co-reactant", "about": "These values are gathered from the members' own records, and the series may have further members that aren't given here. A pair of members is compared in the methods that have both. The methods disagree on it if two put it in opposite orders, each by more than any stated margin, and it's otherwise too close to tell if one is within that margin. Signs are counted likewise. A percentage is null where the mean size is within the margin. Agreement between methods doesn't show that they're right.", "quantities": [{"quantity": "the lowest temperature at which the film grows, limited or not, in K", "methods_and_checks": ["Our own mean-field simulations of thermal ALD on one face of the film, every 25 °C from 50 to 650 °C, with rate constants from plane-wave DFT: rev-vdW-DF2's structures and vibrations, and each functional's single points. Doses are 10 Pa of the precursor for 2 s and 100 Pa of each co-reactant for 10 s. optB88-vdW is close kin to rev-vdW-DF2, and RPBE has no dispersion, which can give a molecule a false barrier to landing. The model has only the film's own surface and buries free carbon only where a quantity says so, so it can miss the decomposition that ends a real window. It assumes that by-products never return, so that an uphill cycle can run, that a dose of Si or B limits itself, and that just one layer of a compound film can react in a cycle, and mixes freely. It also assumes that H and a co-reactant's own species don't crowd the precursor's, though in DFT's layers they do. Many windows rest on that, so a note gives rev-vdW-DF2's value with shared crowding where it differs. Each cycle has its own list of steps, whose choice can change a carbon-bearing precursor's growth hundreds of times, and decide whether there is any. A full layer can jam, since a step's products need their whole size in it, which can give a false lack of growth. Growth can be very sensitive to those sizes: making one residue 7% smaller cut one cycle's a hundredfold, and giving fragments that differ only in H their own sizes, in place of one, moved some onsets by over 200 K, in several functionals alike. Growth counts as the film's where it's near its composition, the precursor doesn't go on depositing with its residues, and no one foreign solid stays favoured, with over one atom a nm² of its foreign elements on the face, through all the doses (in unlimited growth, the precursor's) of the last cycle, or of most of the last ones where they swing. One usually is after some dose, so a real film may be impure. Growth doesn't count as self-limited where a longer dose of the precursor, or of a co-reactant with Al or Zn, was found to raise the deposit steeply, to several layers. All four functionals put every checked deposition from a halide, a carbonyl or RuO4 too far uphill, by about half of its enthalpy's mean size, so a lack of growth, or etching, may be false even where they agree. This model missed our pass mark against published processes (70% of each outcome right, and temperatures within 50 K, better than guessing their median and 75% in order). So did an earlier version, whose cases guided its changes. It ran at its own doses, on flat faces, and is fitted to no case, but wasn't built blind to any. Growth counted, self-limited or not, at any temperature that the paper tried, unless one foreign solid stayed favoured. The figures are rev-vdW-DF2's. Its new cases are too few for a pass. Of 6 processes that grew the metal, it grew it in 3, but all of those are just old cases with one more dose. In 6 that grew an oxide or a nitride, it grew no metal, but nothing else either. For 7 precursors, its temperatures of decomposition were a mean 219 K from the published ones (42% of the absolute temperature; +162 K with its sign), or 120 K (23%; +40 K) if their carbon can become graphite, against 85 K for guessing their median. Many of the published ones are only upper bounds, and one is disputed. On the old cases, which are no test of the changes, it grew the metal in 19 of the 24 that did (RPBE in 4, and rev-vdW-DF2 in 2 if every adsorbate crowds every other), and wrongly in 3 of the 11 that didn't. It was off by 78 K (16%; +58 K) in 18 lowest reported temperatures of growth, against 47 K for guessing, and by 267 K (50%; +255 K) in 8 of decomposition, or 126 K (24%; +37 K) with graphite, against 86 K. Temperatures outside 50 to 650 °C count as those ends, and without graphite 9 of the 15 precursors didn't decompose below 650 °C. Most of the processes that grew the metal burn the ligands of Ru, Rh or Ir, and none confirms the model's growth from a chloride, or of a silicide or an aluminide. The model also missed our pass mark on published processes for Co, Cu, Ni, Pt, W and four nitrides, with no silicide or aluminide among them. They were listed beforehand, but the model was then changed after runs on closely related cycles, and a few weren't calculated. In rev-vdW-DF2 it grew the metal in 13 of 15 that did (7 if every adsorbate crowds every other, and 4 in RPBE), though two of those were only a Cu precursor's own decomposition. The count stayed at 13 until more of nitrogen's steps were added, which made it 14, but that came after these results had been seen, so the gain is no test. It grew the metal in just 2 of 12 more that had been set aside as poorer tests. It grew a conducting nitride in 2 of 10 that did, and only from 450 °C. Of 28 that gave an oxide, another nitride or nothing, it wrongly grew the conductor in 11 (4 with that crowding), and nothing in 14. With O₂ or O₃ as the only co-reactant, all 12 processes of Co, Cu, Ni and W really gave oxides, but it gave the metal in 7. It was off by a mean 122 K (23% of the absolute temperature; +89 K with its sign) in 11 lowest reported temperatures of growth, most of all on the nitrides, against 79 K for guessing their median. In 11 temperatures of decomposition, many only bounds and none on Cu or Ni, it was off by 264 K (51%; +264 K), or 135 K (26%; +84 K) with graphite, against 66 K. Those figures count as 650 °C the 2 that didn't grow below that, and the 7 that didn't decompose (1 with graphite)."], "members": [{"member": "(CH3)2NNH2", "note": "None up to 923 K in rev-vdW-DF2, r²SCAN+rVV10, optB88-vdW and RPBE. With shared crowding, 773 K. The cycles already deposit from 773 K in rev-vdW-DF2 (solid C), 773 K in r²SCAN+rVV10 (solid C) and 748 K in optB88-vdW (solid C), and only the favouring of that solid keeps this from counting. How much of it would form wasn't calculated. The precursor's carbon has no sink in the model's main runs, so any that stays shuts the face, and limits the growth by assumption. A lack of deposition by the precursor alone, or a window's upper end, is therefore no sign that it's stable. In the other limit, if its carbon can also become graphite with no barrier, which may be too easy, the precursor alone first goes on depositing at 350 °C in rev-vdW-DF2. Only bare C atoms and chains become graphite, so any other fragments can jam the face, and delay that by over 100 K."}, {"member": "(CH3)3CNH2", "note": "None up to 923 K in rev-vdW-DF2, r²SCAN+rVV10, optB88-vdW and RPBE. The precursor's carbon has no sink in the model's main runs, so any that stays shuts the face, and limits the growth by assumption. A lack of deposition by the precursor alone, or a window's upper end, is therefore no sign that it's stable. In the other limit, if its carbon can also become graphite with no barrier, which may be too easy, the precursor alone first goes on depositing at 350 °C in rev-vdW-DF2. Only bare C atoms and chains become graphite, so any other fragments can jam the face, and delay that by over 100 K."}, {"member": "CH3CH(CH3)OH", "note": "None up to 923 K in rev-vdW-DF2, r²SCAN+rVV10, optB88-vdW and RPBE. The precursor's carbon has no sink in the model's main runs, so any that stays shuts the face, and limits the growth by assumption. A lack of deposition by the precursor alone, or a window's upper end, is therefore no sign that it's stable. In the other limit, if its carbon can also become graphite with no barrier, which may be too easy, the precursor alone first goes on depositing at 350 °C in rev-vdW-DF2. Only bare C atoms and chains become graphite, so any other fragments can jam the face, and delay that by over 100 K."}, {"member": "CH3CH2I and then H2", "note": "None up to 923 K in rev-vdW-DF2, optB88-vdW and RPBE. The cycles already deposit from 648 K in rev-vdW-DF2 (solid C) and 648 K in optB88-vdW (solid C), and only the favouring of that solid keeps this from counting. How much of it would form wasn't calculated. The precursor's carbon has no sink in the model's main runs, so any that stays shuts the face, and limits the growth by assumption. A lack of deposition by the precursor alone, or a window's upper end, is therefore no sign that it's stable. In the other limit, if its carbon can also become graphite with no barrier, which may be too easy, the precursor alone first goes on depositing at 350 °C in rev-vdW-DF2. Only bare C atoms and chains become graphite, so any other fragments can jam the face, and delay that by over 100 K.", "r²SCAN+rVV10": 648.0}, {"member": "CH3CH2OH", "note": "None up to 923 K in rev-vdW-DF2, r²SCAN+rVV10, optB88-vdW and RPBE. The precursor's carbon has no sink in the model's main runs, so any that stays shuts the face, and limits the growth by assumption. A lack of deposition by the precursor alone, or a window's upper end, is therefore no sign that it's stable. In the other limit, if its carbon can also become graphite with no barrier, which may be too easy, the precursor alone first goes on depositing at 350 °C in rev-vdW-DF2. Only bare C atoms and chains become graphite, so any other fragments can jam the face, and delay that by over 100 K."}, {"member": "CH3OH", "note": "None up to 923 K in rev-vdW-DF2, r²SCAN+rVV10, optB88-vdW and RPBE. The precursor's carbon has no sink in the model's main runs, so any that stays shuts the face, and limits the growth by assumption. A lack of deposition by the precursor alone, or a window's upper end, is therefore no sign that it's stable. In the other limit, if its carbon can also become graphite with no barrier, which may be too easy, the precursor alone first goes on depositing at 350 °C in rev-vdW-DF2. Only bare C atoms and chains become graphite, so any other fragments can jam the face, and delay that by over 100 K."}, {"member": "H2", "note": "None up to 923 K in rev-vdW-DF2, optB88-vdW and RPBE. The cycles already deposit from 598 K in rev-vdW-DF2 (solid C) and 598 K in optB88-vdW (solid C), and only the favouring of that solid keeps this from counting. How much of it would form wasn't calculated. The precursor's carbon has no sink in the model's main runs, so any that stays shuts the face, and limits the growth by assumption. A lack of deposition by the precursor alone, or a window's upper end, is therefore no sign that it's stable. In the other limit, if its carbon can also become graphite with no barrier, which may be too easy, the precursor alone first goes on depositing at 350 °C in rev-vdW-DF2. Only bare C atoms and chains become graphite, so any other fragments can jam the face, and delay that by over 100 K.", "r²SCAN+rVV10": 598.0}, {"member": "H2O", "note": "None up to 923 K in RPBE. With shared crowding, 698 K. The cycles already deposit from 598 K in rev-vdW-DF2 (solid C) and 573 K in optB88-vdW (solid C), and only the favouring of that solid keeps this from counting. How much of it would form wasn't calculated. At 375 °C rev-vdW-DF2 favours solid C after Ir(EtCp)(chd), by 0.66 eV an atom. The model keeps such atoms on top, for another dose to remove, so a real film may be less pure, or that solid. The precursor's carbon has no sink in the model's main runs, so any that stays shuts the face, and limits the growth by assumption. A lack of deposition by the precursor alone, or a window's upper end, is therefore no sign that it's stable. In the other limit, if its carbon can also become graphite with no barrier, which may be too easy, the precursor alone first goes on depositing at 350 °C in rev-vdW-DF2. Only bare C atoms and chains become graphite, so any other fragments can jam the face, and delay that by over 100 K.", "rev-vdW-DF2": 623.0, "r²SCAN+rVV10": 598.0, "optB88-vdW": 623.0}, {"member": "H2O2", "note": "None up to 923 K in RPBE. With shared crowding, none. At 325 °C rev-vdW-DF2 favours solid C after Ir(EtCp)(chd), by 0.67 eV an atom; and IrO2 after H2O2, by 0.42 eV an atom. The model keeps such atoms on top, for another dose to remove, so a real film may be less pure, or that solid. The precursor's carbon has no sink in the model's main runs, so any that stays shuts the face, and limits the growth by assumption. A lack of deposition by the precursor alone, or a window's upper end, is therefore no sign that it's stable. In the other limit, if its carbon can also become graphite with no barrier, which may be too easy, the precursor alone first goes on depositing at 350 °C in rev-vdW-DF2. Only bare C atoms and chains become graphite, so any other fragments can jam the face, and delay that by over 100 K. IrO2 or IrO3 leaves as fast as its vapour pressure in the model allows at 325 to 600 and 650 °C in rev-vdW-DF2; 500 to 650 °C in r²SCAN+rVV10; 325 to 650 °C in optB88-vdW. That rate is an upper bound, and the pressure can be several powers of ten off, so any etching, onset or end of growth there is unsure. Up to 400 °C the film is etched as IrO3 in only some functionals (375 to 400 °C in rev-vdW-DF2; 100 to 400 °C in RPBE), so that may be their error. At 100 °C that gas's vapour pressure is about 1e-16 Pa in rev-vdW-DF2, 1e-25 Pa in r²SCAN+rVV10, 1e-17 Pa in optB88-vdW and 1e3 Pa in RPBE.", "rev-vdW-DF2": 548.0, "r²SCAN+rVV10": 573.0, "optB88-vdW": 573.0}, {"member": "HCHO", "note": "None up to 923 K in rev-vdW-DF2, r²SCAN+rVV10, optB88-vdW and RPBE. The precursor's carbon has no sink in the model's main runs, so any that stays shuts the face, and limits the growth by assumption. A lack of deposition by the precursor alone, or a window's upper end, is therefore no sign that it's stable. In the other limit, if its carbon can also become graphite with no barrier, which may be too easy, the precursor alone first goes on depositing at 350 °C in rev-vdW-DF2. Only bare C atoms and chains become graphite, so any other fragments can jam the face, and delay that by over 100 K."}, {"member": "HCOOH", "note": "None up to 923 K in RPBE. With shared crowding, 698 K. The cycles already deposit from 648 K in rev-vdW-DF2 (solid C), 723 K in r²SCAN+rVV10 (solid C) and 648 K in optB88-vdW (solid C), and only the favouring of that solid keeps this from counting. How much of it would form wasn't calculated. The precursor's carbon has no sink in the model's main runs, so any that stays shuts the face, and limits the growth by assumption. A lack of deposition by the precursor alone, or a window's upper end, is therefore no sign that it's stable. In the other limit, if its carbon can also become graphite with no barrier, which may be too easy, the precursor alone first goes on depositing at 350 °C in rev-vdW-DF2. Only bare C atoms and chains become graphite, so any other fragments can jam the face, and delay that by over 100 K.", "rev-vdW-DF2": 723.0, "r²SCAN+rVV10": 773.0, "optB88-vdW": 723.0}, {"member": "HI and then H2", "note": "None up to 923 K in rev-vdW-DF2 and RPBE. With shared crowding, 848 K. The cycles already deposit from 598 K in rev-vdW-DF2 (solid C) and 598 K in optB88-vdW (solid C), and only the favouring of that solid keeps this from counting. How much of it would form wasn't calculated. The precursor's carbon has no sink in the model's main runs, so any that stays shuts the face, and limits the growth by assumption. A lack of deposition by the precursor alone, or a window's upper end, is therefore no sign that it's stable. In the other limit, if its carbon can also become graphite with no barrier, which may be too easy, the precursor alone first goes on depositing at 350 °C in rev-vdW-DF2. Only bare C atoms and chains become graphite, so any other fragments can jam the face, and delay that by over 100 K.", "r²SCAN+rVV10": 598.0, "optB88-vdW": 923.0}, {"member": "N2H4", "note": "None up to 923 K in RPBE. With shared crowding, 823 K. The cycles already deposit from 598 K in rev-vdW-DF2 (solid C), 648 K in r²SCAN+rVV10 (solid C) and 598 K in optB88-vdW (solid C), and only the favouring of that solid keeps this from counting. How much of it would form wasn't calculated. At 375 °C rev-vdW-DF2 favours solid C after Ir(EtCp)(chd), by 0.67 eV an atom. The model keeps such atoms on top, for another dose to remove, so a real film may be less pure, or that solid. The precursor's carbon has no sink in the model's main runs, so any that stays shuts the face, and limits the growth by assumption. A lack of deposition by the precursor alone, or a window's upper end, is therefore no sign that it's stable. In the other limit, if its carbon can also become graphite with no barrier, which may be too easy, the precursor alone first goes on depositing at 350 °C in rev-vdW-DF2. Only bare C atoms and chains become graphite, so any other fragments can jam the face, and delay that by over 100 K. Near or below the simulated amounts of NH*, DFT's layers rebuild the face or react, so their saturation is unsure, and a real face may go on reacting.", "rev-vdW-DF2": 623.0, "r²SCAN+rVV10": 673.0, "optB88-vdW": 648.0}, {"member": "N2O", "note": "None up to 923 K in RPBE. With shared crowding, none. The cycles already deposit from 548 K in rev-vdW-DF2 (solid C), 573 K in r²SCAN+rVV10 (solid C) and 573 K in optB88-vdW (solid C), and only the favouring of that solid keeps this from counting. How much of it would form wasn't calculated. At 350 °C rev-vdW-DF2 favours solid C after Ir(EtCp)(chd), by 0.67 eV an atom; and IrO2 after N2O, by 0.17 eV an atom. The model keeps such atoms on top, for another dose to remove, so a real film may be less pure, or that solid. The precursor's carbon has no sink in the model's main runs, so any that stays shuts the face, and limits the growth by assumption. A lack of deposition by the precursor alone, or a window's upper end, is therefore no sign that it's stable. In the other limit, if its carbon can also become graphite with no barrier, which may be too easy, the precursor alone first goes on depositing at 350 °C in rev-vdW-DF2. Only bare C atoms and chains become graphite, so any other fragments can jam the face, and delay that by over 100 K. IrO3 leaves as fast as its vapour pressure in the model allows at 350 to 400 °C in rev-vdW-DF2; 500 to 625 °C in r²SCAN+rVV10; 350 to 475 °C in optB88-vdW. That rate is an upper bound, and the pressure can be several powers of ten off, so any etching, onset or end of growth there is unsure. Up to 400 °C the film is etched as IrO3 in only some functionals (400 °C in rev-vdW-DF2; 350 to 400 °C in RPBE), so that may be their error. At 350 °C that gas's vapour pressure is about 1e-5 Pa in rev-vdW-DF2, 1e-10 Pa in r²SCAN+rVV10, 1e-6 Pa in optB88-vdW and 1e6 Pa in RPBE.", "rev-vdW-DF2": 598.0, "r²SCAN+rVV10": 623.0, "optB88-vdW": 598.0}, {"member": "NH3", "note": "None up to 923 K in RPBE. With shared crowding, 773 K. The cycles already deposit from 598 K in rev-vdW-DF2 (solid C), 623 K in r²SCAN+rVV10 (solid C) and 623 K in optB88-vdW (solid C), and only the favouring of that solid keeps this from counting. How much of it would form wasn't calculated. At 400 °C rev-vdW-DF2 favours solid C after Ir(EtCp)(chd), by 0.67 eV an atom. The model keeps such atoms on top, for another dose to remove, so a real film may be less pure, or that solid. The precursor's carbon has no sink in the model's main runs, so any that stays shuts the face, and limits the growth by assumption. A lack of deposition by the precursor alone, or a window's upper end, is therefore no sign that it's stable. In the other limit, if its carbon can also become graphite with no barrier, which may be too easy, the precursor alone first goes on depositing at 350 °C in rev-vdW-DF2. Only bare C atoms and chains become graphite, so any other fragments can jam the face, and delay that by over 100 K.", "rev-vdW-DF2": 648.0, "r²SCAN+rVV10": 673.0, "optB88-vdW": 673.0}, {"member": "NH3 and then H2", "note": "None up to 923 K in RPBE. With shared crowding, 773 K. The cycles already deposit from 573 K in rev-vdW-DF2 (solid C) and 598 K in optB88-vdW (solid C), and only the favouring of that solid keeps this from counting. How much of it would form wasn't calculated. At 400 °C rev-vdW-DF2 favours solid C after Ir(EtCp)(chd), by 0.68 eV an atom. The model keeps such atoms on top, for another dose to remove, so a real film may be less pure, or that solid. The precursor's carbon has no sink in the model's main runs, so any that stays shuts the face, and limits the growth by assumption. A lack of deposition by the precursor alone, or a window's upper end, is therefore no sign that it's stable. In the other limit, if its carbon can also become graphite with no barrier, which may be too easy, the precursor alone first goes on depositing at 350 °C in rev-vdW-DF2. Only bare C atoms and chains become graphite, so any other fragments can jam the face, and delay that by over 100 K.", "rev-vdW-DF2": 648.0, "r²SCAN+rVV10": 598.0, "optB88-vdW": 673.0}, {"member": "O2", "note": "None up to 923 K in RPBE. With shared crowding, none. The cycles already deposit from 548 K in optB88-vdW (solid IrO2), and only the favouring of that solid keeps this from counting. How much of it would form wasn't calculated. At 325 °C rev-vdW-DF2 favours solid C after Ir(EtCp)(chd), by 0.67 eV an atom; and IrO2 after O2, by 0.40 eV an atom. The model keeps such atoms on top, for another dose to remove, so a real film may be less pure, or that solid. The precursor's carbon has no sink in the model's main runs, so any that stays shuts the face, and limits the growth by assumption. A lack of deposition by the precursor alone, or a window's upper end, is therefore no sign that it's stable. In the other limit, if its carbon can also become graphite with no barrier, which may be too easy, the precursor alone first goes on depositing at 350 °C in rev-vdW-DF2. Only bare C atoms and chains become graphite, so any other fragments can jam the face, and delay that by over 100 K. IrO2 or IrO3 leaves as fast as its vapour pressure in the model allows at 325 to 650 °C in rev-vdW-DF2; 500 to 650 °C in r²SCAN+rVV10; 325 to 650 °C in optB88-vdW. That rate is an upper bound, and the pressure can be several powers of ten off, so any etching, onset or end of growth there is unsure. Up to 400 °C the film is etched as IrO3 in only some functionals (375 to 400 °C in rev-vdW-DF2; 50 to 400 °C in RPBE), so that may be their error. At 50 °C that gas's vapour pressure is about 1e-21 Pa in rev-vdW-DF2, 1e-30 Pa in r²SCAN+rVV10, 1e-22 Pa in optB88-vdW and 1e2 Pa in RPBE.", "rev-vdW-DF2": 548.0, "r²SCAN+rVV10": 573.0, "optB88-vdW": 573.0}, {"member": "O2 and then CH3OH", "note": "None up to 923 K in optB88-vdW and RPBE. With shared crowding, none. At 300 °C rev-vdW-DF2 favours solid C after Ir(EtCp)(chd), by 0.63 eV an atom; and IrO2 after O2, by 0.40 eV an atom; and C after CH3OH, by 0.62 eV an atom. The model keeps such atoms on top, for another dose to remove, so a real film may be less pure, or that solid. The precursor's carbon has no sink in the model's main runs, so any that stays shuts the face, and limits the growth by assumption. A lack of deposition by the precursor alone, or a window's upper end, is therefore no sign that it's stable. In the other limit, if its carbon can also become graphite with no barrier, which may be too easy, the precursor alone first goes on depositing at 350 °C in rev-vdW-DF2. Only bare C atoms and chains become graphite, so any other fragments can jam the face, and delay that by over 100 K. IrO2 or IrO3 leaves as fast as its vapour pressure in the model allows at 325 to 650 °C in rev-vdW-DF2; 500 to 650 °C in r²SCAN+rVV10; 325 to 650 °C in optB88-vdW. That rate is an upper bound, and the pressure can be several powers of ten off, so any etching, onset or end of growth there is unsure. Up to 400 °C the film is etched as IrO3 in only some functionals (350 to 400 °C in rev-vdW-DF2; 375 to 400 °C in optB88-vdW; 50 to 400 °C in RPBE), so that may be their error. At 50 °C that gas's vapour pressure is about 1e-21 Pa in rev-vdW-DF2, 1e-30 Pa in r²SCAN+rVV10, 1e-22 Pa in optB88-vdW and 1e2 Pa in RPBE.", "rev-vdW-DF2": 548.0, "r²SCAN+rVV10": 573.0}, {"member": "O2 and then H2", "note": "None up to 923 K in RPBE. With shared crowding, none. The cycles already deposit from 523 K in rev-vdW-DF2 (solid C) and 498 K in optB88-vdW (solid C), and only the favouring of that solid keeps this from counting. How much of it would form wasn't calculated. At 325 °C rev-vdW-DF2 favours solid C after Ir(EtCp)(chd), by 0.67 eV an atom; and IrO2 after O2, by 0.40 eV an atom. The model keeps such atoms on top, for another dose to remove, so a real film may be less pure, or that solid. The precursor's carbon has no sink in the model's main runs, so any that stays shuts the face, and limits the growth by assumption. A lack of deposition by the precursor alone, or a window's upper end, is therefore no sign that it's stable. In the other limit, if its carbon can also become graphite with no barrier, which may be too easy, the precursor alone first goes on depositing at 350 °C in rev-vdW-DF2. Only bare C atoms and chains become graphite, so any other fragments can jam the face, and delay that by over 100 K. IrO2 or IrO3 leaves as fast as its vapour pressure in the model allows at 325 to 650 °C in rev-vdW-DF2; 500 to 650 °C in r²SCAN+rVV10; 325 to 650 °C in optB88-vdW. That rate is an upper bound, and the pressure can be several powers of ten off, so any etching, onset or end of growth there is unsure. Up to 400 °C the film is etched as IrO3 in only some functionals (375 to 400 °C in rev-vdW-DF2; 400 °C in optB88-vdW; 50 to 400 °C in RPBE), so that may be their error. At 50 °C that gas's vapour pressure is about 1e-21 Pa in rev-vdW-DF2, 1e-30 Pa in r²SCAN+rVV10, 1e-22 Pa in optB88-vdW and 1e2 Pa in RPBE.", "rev-vdW-DF2": 548.0, "r²SCAN+rVV10": 498.0, "optB88-vdW": 573.0}, {"member": "O2 and then NH3", "note": "None up to 923 K in RPBE. With shared crowding, none. The cycles already deposit from 573 K in r²SCAN+rVV10 (solid C) and 548 K in optB88-vdW (solid C), and only the favouring of that solid keeps this from counting. How much of it would form wasn't calculated. At 325 °C rev-vdW-DF2 favours solid C after Ir(EtCp)(chd), by 0.65 eV an atom; and IrO2 after O2, by 0.40 eV an atom. The model keeps such atoms on top, for another dose to remove, so a real film may be less pure, or that solid. The precursor's carbon has no sink in the model's main runs, so any that stays shuts the face, and limits the growth by assumption. A lack of deposition by the precursor alone, or a window's upper end, is therefore no sign that it's stable. In the other limit, if its carbon can also become graphite with no barrier, which may be too easy, the precursor alone first goes on depositing at 350 °C in rev-vdW-DF2. Only bare C atoms and chains become graphite, so any other fragments can jam the face, and delay that by over 100 K. IrO2 or IrO3 leaves as fast as its vapour pressure in the model allows at 325 to 650 °C in rev-vdW-DF2; 500 to 650 °C in r²SCAN+rVV10; 325 to 650 °C in optB88-vdW. That rate is an upper bound, and the pressure can be several powers of ten off, so any etching, onset or end of growth there is unsure. Up to 400 °C the film is etched as IrO3 in only some functionals (375 to 400 °C in rev-vdW-DF2; 400 °C in optB88-vdW; 50 to 400 °C in RPBE), so that may be their error. At 50 °C that gas's vapour pressure is about 1e-21 Pa in rev-vdW-DF2, 1e-30 Pa in r²SCAN+rVV10, 1e-22 Pa in optB88-vdW and 1e2 Pa in RPBE.", "rev-vdW-DF2": 548.0, "r²SCAN+rVV10": 598.0, "optB88-vdW": 573.0}, {"member": "O3", "note": "None up to 923 K in RPBE. With shared crowding, none. At 350 °C rev-vdW-DF2 favours solid C after Ir(EtCp)(chd), by 0.67 eV an atom; and IrO2 after O3, by 0.95 eV an atom. The model keeps such atoms on top, for another dose to remove, so a real film may be less pure, or that solid. The precursor's carbon has no sink in the model's main runs, so any that stays shuts the face, and limits the growth by assumption. A lack of deposition by the precursor alone, or a window's upper end, is therefore no sign that it's stable. In the other limit, if its carbon can also become graphite with no barrier, which may be too easy, the precursor alone first goes on depositing at 350 °C in rev-vdW-DF2. Only bare C atoms and chains become graphite, so any other fragments can jam the face, and delay that by over 100 K. IrO2 or IrO3 leaves as fast as its vapour pressure in the model allows at 325 to 350 and 425 to 650 °C in rev-vdW-DF2; 500 to 650 °C in r²SCAN+rVV10; 325 to 650 °C in optB88-vdW. That rate is an upper bound, and the pressure can be several powers of ten off, so any etching, onset or end of growth there is unsure. Up to 400 °C the film is etched as IrO3 in only some functionals (400 °C in rev-vdW-DF2; 50 to 400 °C in RPBE), so that may be their error. At 50 °C that gas's vapour pressure is about 1e-21 Pa in rev-vdW-DF2, 1e-30 Pa in r²SCAN+rVV10, 1e-22 Pa in optB88-vdW and 1e2 Pa in RPBE. Near or below the simulated amounts of O*, DFT's layers rebuild the face or react, so their saturation is unsure, and a real face may go on reacting.", "rev-vdW-DF2": 573.0, "r²SCAN+rVV10": 573.0, "optB88-vdW": 573.0}, {"member": "O3 and then H2", "note": "None up to 923 K in RPBE. With shared crowding, none. At 325 °C rev-vdW-DF2 favours solid C after Ir(EtCp)(chd), by 0.67 eV an atom; and IrO2 after O3, by 0.97 eV an atom. The model keeps such atoms on top, for another dose to remove, so a real film may be less pure, or that solid. The precursor's carbon has no sink in the model's main runs, so any that stays shuts the face, and limits the growth by assumption. A lack of deposition by the precursor alone, or a window's upper end, is therefore no sign that it's stable. In the other limit, if its carbon can also become graphite with no barrier, which may be too easy, the precursor alone first goes on depositing at 350 °C in rev-vdW-DF2. Only bare C atoms and chains become graphite, so any other fragments can jam the face, and delay that by over 100 K. IrO2 or IrO3 leaves as fast as its vapour pressure in the model allows at 325 to 350 and 425 to 650 °C in rev-vdW-DF2; 500 to 650 °C in r²SCAN+rVV10; 325 to 650 °C in optB88-vdW. That rate is an upper bound, and the pressure can be several powers of ten off, so any etching, onset or end of growth there is unsure. Up to 400 °C the film is etched as IrO3 in only some functionals (400 °C in rev-vdW-DF2; 400 °C in optB88-vdW; 50 to 400 °C in RPBE), so that may be their error. At 50 °C that gas's vapour pressure is about 1e-21 Pa in rev-vdW-DF2, 1e-30 Pa in r²SCAN+rVV10, 1e-22 Pa in optB88-vdW and 1e2 Pa in RPBE.", "rev-vdW-DF2": 523.0, "r²SCAN+rVV10": 498.0, "optB88-vdW": 498.0}, {"member": "chd", "note": "None up to 923 K in rev-vdW-DF2, r²SCAN+rVV10, optB88-vdW and RPBE. The precursor's carbon has no sink in the model's main runs, so any that stays shuts the face, and limits the growth by assumption. A lack of deposition by the precursor alone, or a window's upper end, is therefore no sign that it's stable. In the other limit, if its carbon can also become graphite with no barrier, which may be too easy, the precursor alone first goes on depositing at 350 °C in rev-vdW-DF2. Only bare C atoms and chains become graphite, so any other fragments can jam the face, and delay that by over 100 K."}], "agreement": {"margin": 25.0, "all methods": {"on_each_member's_sign": {"agree": 14, "disagree": 0}, "on_each_pair's_order": {"agree": 36, "disagree": 3, "too_close_to_tell": 51}}, "rev-vdW-DF2 against r²SCAN+rVV10": {"on_each_member's_sign": {"agree": 13, "disagree": 0}, "on_each_pair's_order": {"agree": 37, "disagree": 0, "too_close_to_tell": 41}, "mean_difference": -9.62, "mean_absolute_difference_as_percent_of_the_mean_size": 5.4, "mean_absolute_difference_in_changes_between_members_as_percent_of_their_mean_size": 50.8}, "optB88-vdW against r²SCAN+rVV10": {"on_each_member's_sign": {"agree": 13, "disagree": 0}, "on_each_pair's_order": {"agree": 37, "disagree": 3, "too_close_to_tell": 38}, "mean_difference": 28.8, "mean_absolute_difference_as_percent_of_the_mean_size": 8.0, "mean_absolute_difference_in_changes_between_members_as_percent_of_their_mean_size": 105.6}}}, {"quantity": "the width of the film's window of self-limited growth up to 400 °C, in K (25 for each temperature in it)", "methods_and_checks": ["Our own mean-field simulations of thermal ALD on one face of the film, every 25 °C from 50 to 650 °C, with rate constants from plane-wave DFT: rev-vdW-DF2's structures and vibrations, and each functional's single points. Doses are 10 Pa of the precursor for 2 s and 100 Pa of each co-reactant for 10 s. optB88-vdW is close kin to rev-vdW-DF2, and RPBE has no dispersion, which can give a molecule a false barrier to landing. The model has only the film's own surface and buries free carbon only where a quantity says so, so it can miss the decomposition that ends a real window. It assumes that by-products never return, so that an uphill cycle can run, that a dose of Si or B limits itself, and that just one layer of a compound film can react in a cycle, and mixes freely. It also assumes that H and a co-reactant's own species don't crowd the precursor's, though in DFT's layers they do. Many windows rest on that, so a note gives rev-vdW-DF2's value with shared crowding where it differs. Each cycle has its own list of steps, whose choice can change a carbon-bearing precursor's growth hundreds of times, and decide whether there is any. A full layer can jam, since a step's products need their whole size in it, which can give a false lack of growth. Growth can be very sensitive to those sizes: making one residue 7% smaller cut one cycle's a hundredfold, and giving fragments that differ only in H their own sizes, in place of one, moved some onsets by over 200 K, in several functionals alike. Growth counts as the film's where it's near its composition, the precursor doesn't go on depositing with its residues, and no one foreign solid stays favoured, with over one atom a nm² of its foreign elements on the face, through all the doses (in unlimited growth, the precursor's) of the last cycle, or of most of the last ones where they swing. One usually is after some dose, so a real film may be impure. Growth doesn't count as self-limited where a longer dose of the precursor, or of a co-reactant with Al or Zn, was found to raise the deposit steeply, to several layers. All four functionals put every checked deposition from a halide, a carbonyl or RuO4 too far uphill, by about half of its enthalpy's mean size, so a lack of growth, or etching, may be false even where they agree. This model missed our pass mark against published processes (70% of each outcome right, and temperatures within 50 K, better than guessing their median and 75% in order). So did an earlier version, whose cases guided its changes. It ran at its own doses, on flat faces, and is fitted to no case, but wasn't built blind to any. Growth counted, self-limited or not, at any temperature that the paper tried, unless one foreign solid stayed favoured. The figures are rev-vdW-DF2's. Its new cases are too few for a pass. Of 6 processes that grew the metal, it grew it in 3, but all of those are just old cases with one more dose. In 6 that grew an oxide or a nitride, it grew no metal, but nothing else either. For 7 precursors, its temperatures of decomposition were a mean 219 K from the published ones (42% of the absolute temperature; +162 K with its sign), or 120 K (23%; +40 K) if their carbon can become graphite, against 85 K for guessing their median. Many of the published ones are only upper bounds, and one is disputed. On the old cases, which are no test of the changes, it grew the metal in 19 of the 24 that did (RPBE in 4, and rev-vdW-DF2 in 2 if every adsorbate crowds every other), and wrongly in 3 of the 11 that didn't. It was off by 78 K (16%; +58 K) in 18 lowest reported temperatures of growth, against 47 K for guessing, and by 267 K (50%; +255 K) in 8 of decomposition, or 126 K (24%; +37 K) with graphite, against 86 K. Temperatures outside 50 to 650 °C count as those ends, and without graphite 9 of the 15 precursors didn't decompose below 650 °C. Most of the processes that grew the metal burn the ligands of Ru, Rh or Ir, and none confirms the model's growth from a chloride, or of a silicide or an aluminide. The model also missed our pass mark on published processes for Co, Cu, Ni, Pt, W and four nitrides, with no silicide or aluminide among them. They were listed beforehand, but the model was then changed after runs on closely related cycles, and a few weren't calculated. In rev-vdW-DF2 it grew the metal in 13 of 15 that did (7 if every adsorbate crowds every other, and 4 in RPBE), though two of those were only a Cu precursor's own decomposition. The count stayed at 13 until more of nitrogen's steps were added, which made it 14, but that came after these results had been seen, so the gain is no test. It grew the metal in just 2 of 12 more that had been set aside as poorer tests. It grew a conducting nitride in 2 of 10 that did, and only from 450 °C. Of 28 that gave an oxide, another nitride or nothing, it wrongly grew the conductor in 11 (4 with that crowding), and nothing in 14. With O₂ or O₃ as the only co-reactant, all 12 processes of Co, Cu, Ni and W really gave oxides, but it gave the metal in 7. It was off by a mean 122 K (23% of the absolute temperature; +89 K with its sign) in 11 lowest reported temperatures of growth, most of all on the nitrides, against 79 K for guessing their median. In 11 temperatures of decomposition, many only bounds and none on Cu or Ni, it was off by 264 K (51%; +264 K), or 135 K (26%; +84 K) with graphite, against 66 K. Those figures count as 650 °C the 2 that didn't grow below that, and the 7 that didn't decompose (1 with graphite)."], "members": [{"member": "(CH3)2NNH2", "note": "The precursor's carbon has no sink in the model's main runs, so any that stays shuts the face, and limits the growth by assumption. A lack of deposition by the precursor alone, or a window's upper end, is therefore no sign that it's stable. In the other limit, if its carbon can also become graphite with no barrier, which may be too easy, the precursor alone first goes on depositing at 350 °C in rev-vdW-DF2. Only bare C atoms and chains become graphite, so any other fragments can jam the face, and delay that by over 100 K.", "rev-vdW-DF2": 0.0, "r²SCAN+rVV10": 0.0, "optB88-vdW": 0.0, "RPBE": 0.0}, {"member": "(CH3)3CNH2", "note": "The precursor's carbon has no sink in the model's main runs, so any that stays shuts the face, and limits the growth by assumption. A lack of deposition by the precursor alone, or a window's upper end, is therefore no sign that it's stable. In the other limit, if its carbon can also become graphite with no barrier, which may be too easy, the precursor alone first goes on depositing at 350 °C in rev-vdW-DF2. Only bare C atoms and chains become graphite, so any other fragments can jam the face, and delay that by over 100 K.", "rev-vdW-DF2": 0.0, "r²SCAN+rVV10": 0.0, "optB88-vdW": 0.0, "RPBE": 0.0}, {"member": "CH3CH(CH3)OH", "note": "The precursor's carbon has no sink in the model's main runs, so any that stays shuts the face, and limits the growth by assumption. A lack of deposition by the precursor alone, or a window's upper end, is therefore no sign that it's stable. In the other limit, if its carbon can also become graphite with no barrier, which may be too easy, the precursor alone first goes on depositing at 350 °C in rev-vdW-DF2. Only bare C atoms and chains become graphite, so any other fragments can jam the face, and delay that by over 100 K.", "rev-vdW-DF2": 0.0, "r²SCAN+rVV10": 0.0, "optB88-vdW": 0.0, "RPBE": 0.0}, {"member": "CH3CH2I and then H2", "note": "The precursor's carbon has no sink in the model's main runs, so any that stays shuts the face, and limits the growth by assumption. A lack of deposition by the precursor alone, or a window's upper end, is therefore no sign that it's stable. In the other limit, if its carbon can also become graphite with no barrier, which may be too easy, the precursor alone first goes on depositing at 350 °C in rev-vdW-DF2. Only bare C atoms and chains become graphite, so any other fragments can jam the face, and delay that by over 100 K.", "rev-vdW-DF2": 0.0, "r²SCAN+rVV10": 50.0, "optB88-vdW": 0.0, "RPBE": 0.0}, {"member": "CH3CH2OH", "note": "The precursor's carbon has no sink in the model's main runs, so any that stays shuts the face, and limits the growth by assumption. A lack of deposition by the precursor alone, or a window's upper end, is therefore no sign that it's stable. In the other limit, if its carbon can also become graphite with no barrier, which may be too easy, the precursor alone first goes on depositing at 350 °C in rev-vdW-DF2. Only bare C atoms and chains become graphite, so any other fragments can jam the face, and delay that by over 100 K.", "rev-vdW-DF2": 0.0, "r²SCAN+rVV10": 0.0, "optB88-vdW": 0.0, "RPBE": 0.0}, {"member": "CH3OH", "note": "The precursor's carbon has no sink in the model's main runs, so any that stays shuts the face, and limits the growth by assumption. A lack of deposition by the precursor alone, or a window's upper end, is therefore no sign that it's stable. In the other limit, if its carbon can also become graphite with no barrier, which may be too easy, the precursor alone first goes on depositing at 350 °C in rev-vdW-DF2. Only bare C atoms and chains become graphite, so any other fragments can jam the face, and delay that by over 100 K.", "rev-vdW-DF2": 0.0, "r²SCAN+rVV10": 0.0, "optB88-vdW": 0.0, "RPBE": 0.0}, {"member": "H2", "note": "The precursor's carbon has no sink in the model's main runs, so any that stays shuts the face, and limits the growth by assumption. A lack of deposition by the precursor alone, or a window's upper end, is therefore no sign that it's stable. In the other limit, if its carbon can also become graphite with no barrier, which may be too easy, the precursor alone first goes on depositing at 350 °C in rev-vdW-DF2. Only bare C atoms and chains become graphite, so any other fragments can jam the face, and delay that by over 100 K.", "rev-vdW-DF2": 0.0, "r²SCAN+rVV10": 100.0, "optB88-vdW": 0.0, "RPBE": 0.0}, {"member": "H2O", "note": "With shared crowding, 0 K. The precursor's own deposition leaves 0 K of rev-vdW-DF2's window if its carbon can also become graphite with no barrier. At 375 °C rev-vdW-DF2 favours solid C after Ir(EtCp)(chd), by 0.66 eV an atom. The model keeps such atoms on top, for another dose to remove, so a real film may be less pure, or that solid. The precursor's carbon has no sink in the model's main runs, so any that stays shuts the face, and limits the growth by assumption. A lack of deposition by the precursor alone, or a window's upper end, is therefore no sign that it's stable. In the other limit, if its carbon can also become graphite with no barrier, which may be too easy, the precursor alone first goes on depositing at 350 °C in rev-vdW-DF2. Only bare C atoms and chains become graphite, so any other fragments can jam the face, and delay that by over 100 K.", "rev-vdW-DF2": 75.0, "r²SCAN+rVV10": 100.0, "optB88-vdW": 75.0, "RPBE": 0.0}, {"member": "H2O2", "note": "With shared crowding, 0 K. The precursor's own deposition leaves 75 K of rev-vdW-DF2's window if its carbon can also become graphite with no barrier. At 325 °C rev-vdW-DF2 favours solid C after Ir(EtCp)(chd), by 0.67 eV an atom; and IrO2 after H2O2, by 0.42 eV an atom. The model keeps such atoms on top, for another dose to remove, so a real film may be less pure, or that solid. The precursor's carbon has no sink in the model's main runs, so any that stays shuts the face, and limits the growth by assumption. A lack of deposition by the precursor alone, or a window's upper end, is therefore no sign that it's stable. In the other limit, if its carbon can also become graphite with no barrier, which may be too easy, the precursor alone first goes on depositing at 350 °C in rev-vdW-DF2. Only bare C atoms and chains become graphite, so any other fragments can jam the face, and delay that by over 100 K. IrO2 or IrO3 leaves as fast as its vapour pressure in the model allows at 325 to 600 and 650 °C in rev-vdW-DF2; 500 to 650 °C in r²SCAN+rVV10; 325 to 650 °C in optB88-vdW. That rate is an upper bound, and the pressure can be several powers of ten off, so any etching, onset or end of growth there is unsure. Up to 400 °C the film is etched as IrO3 in only some functionals (375 to 400 °C in rev-vdW-DF2; 100 to 400 °C in RPBE), so that may be their error. At 100 °C that gas's vapour pressure is about 1e-16 Pa in rev-vdW-DF2, 1e-25 Pa in r²SCAN+rVV10, 1e-17 Pa in optB88-vdW and 1e3 Pa in RPBE.", "rev-vdW-DF2": 100.0, "r²SCAN+rVV10": 125.0, "optB88-vdW": 100.0, "RPBE": 0.0}, {"member": "HCHO", "note": "The precursor's carbon has no sink in the model's main runs, so any that stays shuts the face, and limits the growth by assumption. A lack of deposition by the precursor alone, or a window's upper end, is therefore no sign that it's stable. In the other limit, if its carbon can also become graphite with no barrier, which may be too easy, the precursor alone first goes on depositing at 350 °C in rev-vdW-DF2. Only bare C atoms and chains become graphite, so any other fragments can jam the face, and delay that by over 100 K.", "rev-vdW-DF2": 0.0, "r²SCAN+rVV10": 0.0, "optB88-vdW": 0.0, "RPBE": 0.0}, {"member": "HCOOH", "note": "The precursor's carbon has no sink in the model's main runs, so any that stays shuts the face, and limits the growth by assumption. A lack of deposition by the precursor alone, or a window's upper end, is therefore no sign that it's stable. In the other limit, if its carbon can also become graphite with no barrier, which may be too easy, the precursor alone first goes on depositing at 350 °C in rev-vdW-DF2. Only bare C atoms and chains become graphite, so any other fragments can jam the face, and delay that by over 100 K.", "rev-vdW-DF2": 0.0, "r²SCAN+rVV10": 0.0, "optB88-vdW": 0.0, "RPBE": 0.0}, {"member": "HI and then H2", "note": "The precursor's carbon has no sink in the model's main runs, so any that stays shuts the face, and limits the growth by assumption. A lack of deposition by the precursor alone, or a window's upper end, is therefore no sign that it's stable. In the other limit, if its carbon can also become graphite with no barrier, which may be too easy, the precursor alone first goes on depositing at 350 °C in rev-vdW-DF2. Only bare C atoms and chains become graphite, so any other fragments can jam the face, and delay that by over 100 K.", "rev-vdW-DF2": 0.0, "r²SCAN+rVV10": 100.0, "optB88-vdW": 0.0, "RPBE": 0.0}, {"member": "N2H4", "note": "With shared crowding, 0 K. The precursor's own deposition leaves 0 K of rev-vdW-DF2's window if its carbon can also become graphite with no barrier. At 375 °C rev-vdW-DF2 favours solid C after Ir(EtCp)(chd), by 0.67 eV an atom. The model keeps such atoms on top, for another dose to remove, so a real film may be less pure, or that solid. The precursor's carbon has no sink in the model's main runs, so any that stays shuts the face, and limits the growth by assumption. A lack of deposition by the precursor alone, or a window's upper end, is therefore no sign that it's stable. In the other limit, if its carbon can also become graphite with no barrier, which may be too easy, the precursor alone first goes on depositing at 350 °C in rev-vdW-DF2. Only bare C atoms and chains become graphite, so any other fragments can jam the face, and delay that by over 100 K. Near or below the simulated amounts of NH*, DFT's layers rebuild the face or react, so their saturation is unsure, and a real face may go on reacting.", "rev-vdW-DF2": 75.0, "r²SCAN+rVV10": 25.0, "optB88-vdW": 50.0, "RPBE": 0.0}, {"member": "N2O", "note": "With shared crowding, 0 K. The precursor's own deposition leaves 25 K of rev-vdW-DF2's window if its carbon can also become graphite with no barrier. At 350 °C rev-vdW-DF2 favours solid C after Ir(EtCp)(chd), by 0.67 eV an atom; and IrO2 after N2O, by 0.17 eV an atom. The model keeps such atoms on top, for another dose to remove, so a real film may be less pure, or that solid. The precursor's carbon has no sink in the model's main runs, so any that stays shuts the face, and limits the growth by assumption. A lack of deposition by the precursor alone, or a window's upper end, is therefore no sign that it's stable. In the other limit, if its carbon can also become graphite with no barrier, which may be too easy, the precursor alone first goes on depositing at 350 °C in rev-vdW-DF2. Only bare C atoms and chains become graphite, so any other fragments can jam the face, and delay that by over 100 K. IrO3 leaves as fast as its vapour pressure in the model allows at 350 to 400 °C in rev-vdW-DF2; 500 to 625 °C in r²SCAN+rVV10; 350 to 475 °C in optB88-vdW. That rate is an upper bound, and the pressure can be several powers of ten off, so any etching, onset or end of growth there is unsure. Up to 400 °C the film is etched as IrO3 in only some functionals (400 °C in rev-vdW-DF2; 350 to 400 °C in RPBE), so that may be their error. At 350 °C that gas's vapour pressure is about 1e-5 Pa in rev-vdW-DF2, 1e-10 Pa in r²SCAN+rVV10, 1e-6 Pa in optB88-vdW and 1e6 Pa in RPBE.", "rev-vdW-DF2": 75.0, "r²SCAN+rVV10": 75.0, "optB88-vdW": 75.0, "RPBE": 0.0}, {"member": "NH3", "note": "With shared crowding, 0 K. The precursor's own deposition leaves 0 K of rev-vdW-DF2's window if its carbon can also become graphite with no barrier. At 400 °C rev-vdW-DF2 favours solid C after Ir(EtCp)(chd), by 0.67 eV an atom. The model keeps such atoms on top, for another dose to remove, so a real film may be less pure, or that solid. The precursor's carbon has no sink in the model's main runs, so any that stays shuts the face, and limits the growth by assumption. A lack of deposition by the precursor alone, or a window's upper end, is therefore no sign that it's stable. In the other limit, if its carbon can also become graphite with no barrier, which may be too easy, the precursor alone first goes on depositing at 350 °C in rev-vdW-DF2. Only bare C atoms and chains become graphite, so any other fragments can jam the face, and delay that by over 100 K.", "rev-vdW-DF2": 50.0, "r²SCAN+rVV10": 25.0, "optB88-vdW": 25.0, "RPBE": 0.0}, {"member": "NH3 and then H2", "note": "With shared crowding, 0 K. The precursor's own deposition leaves 0 K of rev-vdW-DF2's window if its carbon can also become graphite with no barrier. At 400 °C rev-vdW-DF2 favours solid C after Ir(EtCp)(chd), by 0.68 eV an atom. The model keeps such atoms on top, for another dose to remove, so a real film may be less pure, or that solid. The precursor's carbon has no sink in the model's main runs, so any that stays shuts the face, and limits the growth by assumption. A lack of deposition by the precursor alone, or a window's upper end, is therefore no sign that it's stable. In the other limit, if its carbon can also become graphite with no barrier, which may be too easy, the precursor alone first goes on depositing at 350 °C in rev-vdW-DF2. Only bare C atoms and chains become graphite, so any other fragments can jam the face, and delay that by over 100 K.", "rev-vdW-DF2": 50.0, "r²SCAN+rVV10": 100.0, "optB88-vdW": 25.0, "RPBE": 0.0}, {"member": "O2", "note": "With shared crowding, 0 K. The precursor's own deposition leaves 75 K of rev-vdW-DF2's window if its carbon can also become graphite with no barrier. At 325 °C rev-vdW-DF2 favours solid C after Ir(EtCp)(chd), by 0.67 eV an atom; and IrO2 after O2, by 0.40 eV an atom. The model keeps such atoms on top, for another dose to remove, so a real film may be less pure, or that solid. The precursor's carbon has no sink in the model's main runs, so any that stays shuts the face, and limits the growth by assumption. A lack of deposition by the precursor alone, or a window's upper end, is therefore no sign that it's stable. In the other limit, if its carbon can also become graphite with no barrier, which may be too easy, the precursor alone first goes on depositing at 350 °C in rev-vdW-DF2. Only bare C atoms and chains become graphite, so any other fragments can jam the face, and delay that by over 100 K. IrO2 or IrO3 leaves as fast as its vapour pressure in the model allows at 325 to 650 °C in rev-vdW-DF2; 500 to 650 °C in r²SCAN+rVV10; 325 to 650 °C in optB88-vdW. That rate is an upper bound, and the pressure can be several powers of ten off, so any etching, onset or end of growth there is unsure. Up to 400 °C the film is etched as IrO3 in only some functionals (375 to 400 °C in rev-vdW-DF2; 50 to 400 °C in RPBE), so that may be their error. At 50 °C that gas's vapour pressure is about 1e-21 Pa in rev-vdW-DF2, 1e-30 Pa in r²SCAN+rVV10, 1e-22 Pa in optB88-vdW and 1e2 Pa in RPBE.", "rev-vdW-DF2": 100.0, "r²SCAN+rVV10": 125.0, "optB88-vdW": 100.0, "RPBE": 0.0}, {"member": "O2 and then CH3OH", "note": "With shared crowding, 0 K. At 300 °C rev-vdW-DF2 favours solid C after Ir(EtCp)(chd), by 0.63 eV an atom; and IrO2 after O2, by 0.40 eV an atom; and C after CH3OH, by 0.62 eV an atom. The model keeps such atoms on top, for another dose to remove, so a real film may be less pure, or that solid. The precursor's carbon has no sink in the model's main runs, so any that stays shuts the face, and limits the growth by assumption. A lack of deposition by the precursor alone, or a window's upper end, is therefore no sign that it's stable. In the other limit, if its carbon can also become graphite with no barrier, which may be too easy, the precursor alone first goes on depositing at 350 °C in rev-vdW-DF2. Only bare C atoms and chains become graphite, so any other fragments can jam the face, and delay that by over 100 K. IrO2 or IrO3 leaves as fast as its vapour pressure in the model allows at 325 to 650 °C in rev-vdW-DF2; 500 to 650 °C in r²SCAN+rVV10; 325 to 650 °C in optB88-vdW. That rate is an upper bound, and the pressure can be several powers of ten off, so any etching, onset or end of growth there is unsure. Up to 400 °C the film is etched as IrO3 in only some functionals (350 to 400 °C in rev-vdW-DF2; 375 to 400 °C in optB88-vdW; 50 to 400 °C in RPBE), so that may be their error. At 50 °C that gas's vapour pressure is about 1e-21 Pa in rev-vdW-DF2, 1e-30 Pa in r²SCAN+rVV10, 1e-22 Pa in optB88-vdW and 1e2 Pa in RPBE.", "rev-vdW-DF2": 75.0, "r²SCAN+rVV10": 100.0, "optB88-vdW": 0.0, "RPBE": 0.0}, {"member": "O2 and then H2", "note": "With shared crowding, 0 K. The precursor's own deposition leaves 75 K of rev-vdW-DF2's window if its carbon can also become graphite with no barrier. At 325 °C rev-vdW-DF2 favours solid C after Ir(EtCp)(chd), by 0.67 eV an atom; and IrO2 after O2, by 0.40 eV an atom. The model keeps such atoms on top, for another dose to remove, so a real film may be less pure, or that solid. The precursor's carbon has no sink in the model's main runs, so any that stays shuts the face, and limits the growth by assumption. A lack of deposition by the precursor alone, or a window's upper end, is therefore no sign that it's stable. In the other limit, if its carbon can also become graphite with no barrier, which may be too easy, the precursor alone first goes on depositing at 350 °C in rev-vdW-DF2. Only bare C atoms and chains become graphite, so any other fragments can jam the face, and delay that by over 100 K. IrO2 or IrO3 leaves as fast as its vapour pressure in the model allows at 325 to 650 °C in rev-vdW-DF2; 500 to 650 °C in r²SCAN+rVV10; 325 to 650 °C in optB88-vdW. That rate is an upper bound, and the pressure can be several powers of ten off, so any etching, onset or end of growth there is unsure. Up to 400 °C the film is etched as IrO3 in only some functionals (375 to 400 °C in rev-vdW-DF2; 400 °C in optB88-vdW; 50 to 400 °C in RPBE), so that may be their error. At 50 °C that gas's vapour pressure is about 1e-21 Pa in rev-vdW-DF2, 1e-30 Pa in r²SCAN+rVV10, 1e-22 Pa in optB88-vdW and 1e2 Pa in RPBE.", "rev-vdW-DF2": 100.0, "r²SCAN+rVV10": 200.0, "optB88-vdW": 100.0, "RPBE": 0.0}, {"member": "O2 and then NH3", "note": "With shared crowding, 0 K. The precursor's own deposition leaves 75 K of rev-vdW-DF2's window if its carbon can also become graphite with no barrier. At 325 °C rev-vdW-DF2 favours solid C after Ir(EtCp)(chd), by 0.65 eV an atom; and IrO2 after O2, by 0.40 eV an atom. The model keeps such atoms on top, for another dose to remove, so a real film may be less pure, or that solid. The precursor's carbon has no sink in the model's main runs, so any that stays shuts the face, and limits the growth by assumption. A lack of deposition by the precursor alone, or a window's upper end, is therefore no sign that it's stable. In the other limit, if its carbon can also become graphite with no barrier, which may be too easy, the precursor alone first goes on depositing at 350 °C in rev-vdW-DF2. Only bare C atoms and chains become graphite, so any other fragments can jam the face, and delay that by over 100 K. IrO2 or IrO3 leaves as fast as its vapour pressure in the model allows at 325 to 650 °C in rev-vdW-DF2; 500 to 650 °C in r²SCAN+rVV10; 325 to 650 °C in optB88-vdW. That rate is an upper bound, and the pressure can be several powers of ten off, so any etching, onset or end of growth there is unsure. Up to 400 °C the film is etched as IrO3 in only some functionals (375 to 400 °C in rev-vdW-DF2; 400 °C in optB88-vdW; 50 to 400 °C in RPBE), so that may be their error. At 50 °C that gas's vapour pressure is about 1e-21 Pa in rev-vdW-DF2, 1e-30 Pa in r²SCAN+rVV10, 1e-22 Pa in optB88-vdW and 1e2 Pa in RPBE.", "rev-vdW-DF2": 100.0, "r²SCAN+rVV10": 100.0, "optB88-vdW": 100.0, "RPBE": 0.0}, {"member": "O3", "note": "With shared crowding, 0 K. The precursor's own deposition leaves 50 K of rev-vdW-DF2's window if its carbon can also become graphite with no barrier. At 350 °C rev-vdW-DF2 favours solid C after Ir(EtCp)(chd), by 0.67 eV an atom; and IrO2 after O3, by 0.95 eV an atom. The model keeps such atoms on top, for another dose to remove, so a real film may be less pure, or that solid. The precursor's carbon has no sink in the model's main runs, so any that stays shuts the face, and limits the growth by assumption. A lack of deposition by the precursor alone, or a window's upper end, is therefore no sign that it's stable. In the other limit, if its carbon can also become graphite with no barrier, which may be too easy, the precursor alone first goes on depositing at 350 °C in rev-vdW-DF2. Only bare C atoms and chains become graphite, so any other fragments can jam the face, and delay that by over 100 K. IrO2 or IrO3 leaves as fast as its vapour pressure in the model allows at 325 to 350 and 425 to 650 °C in rev-vdW-DF2; 500 to 650 °C in r²SCAN+rVV10; 325 to 650 °C in optB88-vdW. That rate is an upper bound, and the pressure can be several powers of ten off, so any etching, onset or end of growth there is unsure. Up to 400 °C the film is etched as IrO3 in only some functionals (400 °C in rev-vdW-DF2; 50 to 400 °C in RPBE), so that may be their error. At 50 °C that gas's vapour pressure is about 1e-21 Pa in rev-vdW-DF2, 1e-30 Pa in r²SCAN+rVV10, 1e-22 Pa in optB88-vdW and 1e2 Pa in RPBE. Near or below the simulated amounts of O*, DFT's layers rebuild the face or react, so their saturation is unsure, and a real face may go on reacting.", "rev-vdW-DF2": 100.0, "r²SCAN+rVV10": 125.0, "optB88-vdW": 100.0, "RPBE": 0.0}, {"member": "O3 and then H2", "note": "With shared crowding, 0 K. The precursor's own deposition leaves 100 K of rev-vdW-DF2's window if its carbon can also become graphite with no barrier. At 325 °C rev-vdW-DF2 favours solid C after Ir(EtCp)(chd), by 0.67 eV an atom; and IrO2 after O3, by 0.97 eV an atom. The model keeps such atoms on top, for another dose to remove, so a real film may be less pure, or that solid. The precursor's carbon has no sink in the model's main runs, so any that stays shuts the face, and limits the growth by assumption. A lack of deposition by the precursor alone, or a window's upper end, is therefore no sign that it's stable. In the other limit, if its carbon can also become graphite with no barrier, which may be too easy, the precursor alone first goes on depositing at 350 °C in rev-vdW-DF2. Only bare C atoms and chains become graphite, so any other fragments can jam the face, and delay that by over 100 K. IrO2 or IrO3 leaves as fast as its vapour pressure in the model allows at 325 to 350 and 425 to 650 °C in rev-vdW-DF2; 500 to 650 °C in r²SCAN+rVV10; 325 to 650 °C in optB88-vdW. That rate is an upper bound, and the pressure can be several powers of ten off, so any etching, onset or end of growth there is unsure. Up to 400 °C the film is etched as IrO3 in only some functionals (400 °C in rev-vdW-DF2; 400 °C in optB88-vdW; 50 to 400 °C in RPBE), so that may be their error. At 50 °C that gas's vapour pressure is about 1e-21 Pa in rev-vdW-DF2, 1e-30 Pa in r²SCAN+rVV10, 1e-22 Pa in optB88-vdW and 1e2 Pa in RPBE.", "rev-vdW-DF2": 150.0, "r²SCAN+rVV10": 200.0, "optB88-vdW": 175.0, "RPBE": 0.0}, {"member": "chd", "note": "The precursor's carbon has no sink in the model's main runs, so any that stays shuts the face, and limits the growth by assumption. A lack of deposition by the precursor alone, or a window's upper end, is therefore no sign that it's stable. In the other limit, if its carbon can also become graphite with no barrier, which may be too easy, the precursor alone first goes on depositing at 350 °C in rev-vdW-DF2. Only bare C atoms and chains become graphite, so any other fragments can jam the face, and delay that by over 100 K.", "rev-vdW-DF2": 0.0, "r²SCAN+rVV10": 0.0, "optB88-vdW": 0.0, "RPBE": 0.0}], "agreement": {"margin": 25.0, "all methods but RPBE": {"on_each_member's_sign": {"agree": 8, "disagree": 0, "too_close_to_tell": 15}, "on_each_pair's_order": {"agree": 91, "disagree": 5, "too_close_to_tell": 157}}, "all methods": {"on_each_member's_sign": {"agree": 0, "disagree": 0, "too_close_to_tell": 23}, "on_each_pair's_order": {"agree": 0, "disagree": 5, "too_close_to_tell": 248}}, "r²SCAN+rVV10 against rev-vdW-DF2": {"on_each_member's_sign": {"agree": 10, "disagree": 0, "too_close_to_tell": 13}, "on_each_pair's_order": {"agree": 109, "disagree": 4, "too_close_to_tell": 140}, "mean_difference": 21.7, "mean_absolute_difference_as_percent_of_the_mean_size": 61.9, "mean_absolute_difference_in_changes_between_members_as_percent_of_their_mean_size": 77.4}, "optB88-vdW against rev-vdW-DF2": {"on_each_member's_sign": {"agree": 9, "disagree": 0, "too_close_to_tell": 14}, "on_each_pair's_order": {"agree": 120, "disagree": 0, "too_close_to_tell": 133}, "mean_difference": -5.43, "mean_absolute_difference_as_percent_of_the_mean_size": 16.7, "mean_absolute_difference_in_changes_between_members_as_percent_of_their_mean_size": 26.3}, "RPBE against rev-vdW-DF2": {"on_each_member's_sign": {"agree": 0, "disagree": 0, "too_close_to_tell": 23}, "on_each_pair's_order": {"agree": 0, "disagree": 0, "too_close_to_tell": 253}, "mean_difference": -45.7, "mean_absolute_difference_as_percent_of_the_mean_size": 100.0, "mean_absolute_difference_in_changes_between_members_as_percent_of_their_mean_size": 100.0}}}]}